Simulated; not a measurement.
{"series": "Grain boundaries in TaN (WC type): twins by 180° on planes through [1-210]", "what_changes": "twice the plane's angle to (0001)", "about": "These values are gathered from the members' own records, and the series may have further members that aren't given here. A pair of members is compared in the methods that have both. The methods disagree on it if two put it in opposite orders, each by more than any stated margin, and it's otherwise too close to tell if one is within that margin. Signs are counted likewise. A percentage is null where the mean size is within the margin. Agreement between methods doesn't show that they're right.", "quantities": [{"quantity": "the boundary's energy, in J/m²"}, {"quantity": "the work of separation, in J/m²"}, {"quantity": "the excess volume, in Å³/Å²", "methods_and_checks": [{"for": ["21°, (10-16) twin boundary", "26°, (10-15) twin boundary", "41°, (10-13) twin boundary", "49°, (20-25) twin boundary", "68°, (30-35) twin boundary", "81°, (30-34) twin boundary"], "about": "DFT at 0 K in the DFT code, on the lowest form that a search with potentials found, but for any that was set aside. r²SCAN relaxed it, and PBEsol and RPBE are single points, scaled to their own bulk volumes. The boundary has the crystal's own composition. The parted faces keep the boundary's repeat, or a small multiple of it, with no larger reconstruction, and may keep part of the boundary. A larger repeat or a further search may find a weaker cut. Our energies of conducting compounds' boundaries have no lab check, as we found no usable measurement."}, {"for": ["32°, (10-14) twin boundary", "59°, (10-12) twin boundary", "74°, (20-23) twin boundary", "84°, (40-45) twin boundary", "97°, (10-11) twin boundary", "110°, (50-54) twin boundary", "113°, (40-43) twin boundary", "119°, (30-32) twin boundary", "124°, (50-53) twin boundary", "132°, (20-21) twin boundary", "141°, (50-52) twin boundary", "147°, (30-31) twin boundary", "155°, (40-41) twin boundary", "160°, (50-51) twin boundary", "163°, (60-61) twin boundary"], "about": "DFT at 0 K in the DFT code, on the lowest form that a search with potentials found, but for any that was set aside. r²SCAN relaxed it, and PBEsol and RPBE are single points, scaled to their own bulk volumes. The boundary has the crystal's own composition. The parted faces keep the boundary's repeat, with no larger reconstruction, and may keep part of the boundary. A larger repeat or a further search may find a weaker cut. Our energies of conducting compounds' boundaries have no lab check, as we found no usable measurement."}], "members": [{"member": "21°, (10-16) twin boundary", "r²SCAN": 0.26}, {"member": "26°, (10-15) twin boundary", "r²SCAN": 0.28}, {"member": "32°, (10-14) twin boundary", "note": "Few or none of the search's random starts led straight to this form, so a lower one may well exist.", "r²SCAN": 0.26}, {"member": "41°, (10-13) twin boundary", "r²SCAN": 0.31}, {"member": "49°, (20-25) twin boundary", "r²SCAN": 0.46}, {"member": "59°, (10-12) twin boundary", "r²SCAN": 0.49}, {"member": "68°, (30-35) twin boundary", "note": "Few or none of the search's random starts led straight to this form, so a lower one may well exist.", "r²SCAN": 0.37}, {"member": "74°, (20-23) twin boundary", "note": "Few or none of the search's random starts led straight to this form, so a lower one may well exist. ", "r²SCAN": 0.52}, {"member": "81°, (30-34) twin boundary", "note": "Few or none of the search's random starts led straight to this form, so a lower one may well exist. On average its cut runs about 2 Å to one side of the boundary's plane, so one face may keep most or all of the boundary. ", "r²SCAN": 0.38}, {"member": "84°, (40-45) twin boundary", "note": "Few or none of the search's random starts led straight to this form, so a lower one may well exist. ", "r²SCAN": 0.5}, {"member": "97°, (10-11) twin boundary", "r²SCAN": 0.28}, {"member": "110°, (50-54) twin boundary", "note": "Few or none of the search's random starts led straight to this form, so a lower one may well exist. ", "r²SCAN": 0.55}, {"member": "113°, (40-43) twin boundary", "note": "Few or none of the search's random starts led straight to this form, so a lower one may well exist. ", "r²SCAN": 0.54}, {"member": "119°, (30-32) twin boundary", "note": "Few or none of the search's random starts led straight to this form, so a lower one may well exist. ", "r²SCAN": 0.47}, {"member": "124°, (50-53) twin boundary", "note": "Few or none of the search's random starts led straight to this form, so a lower one may well exist. ", "r²SCAN": 0.54}, {"member": "132°, (20-21) twin boundary", "note": "Few or none of the search's random starts led straight to this form, so a lower one may well exist.", "r²SCAN": 0.7}, {"member": "141°, (50-52) twin boundary", "note": "Few or none of the search's random starts led straight to this form, so a lower one may well exist.", "r²SCAN": 0.64}, {"member": "147°, (30-31) twin boundary", "r²SCAN": 0.67}, {"member": "155°, (40-41) twin boundary", "note": "Few or none of the search's random starts led straight to this form, so a lower one may well exist. On average its cut runs about 4 Å to one side of the boundary's plane, so one face may keep most or all of the boundary.", "r²SCAN": 0.56}, {"member": "160°, (50-51) twin boundary", "note": "Few or none of the search's random starts led straight to this form, so a lower one may well exist.", "r²SCAN": 0.4}, {"member": "163°, (60-61) twin boundary", "note": "Few or none of the search's random starts led straight to this form, so a lower one may well exist.", "r²SCAN": 0.46}]}]}